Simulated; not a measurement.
{"material": "F-43m VFeSb(110) on C2/m Sb₂AsS₂(20-1)", "family": "junctions of semiconductors and insulators", "design": {"substrate": "Sb2AsS2", "film": "VFeSb", "fit": 1}, "method": "One abrupt interface between two stoichiometric slabs in vacuum, at 0 K, with the film strained to the substrate. Indices are on the axes of each space group's standard setting. Each crystal was relaxed beforehand in r²SCAN+rVV10 in VASP. The learned potential PET-MAD ranked its faces and endings, and with D3 chose the arrangement, and but for magnetic metals and some other magnets set the film's thinning and inner displacements and each slab's far face, which DFT holds as they are. r²SCAN+rVV10 in our DFT code (PAW, 480 eV, dipole correction) relaxed up to 6 Å on each side of the interface, and the same atoms of each slab alone, for up to three pairs of endings. The values are those of the pair with the highest work of separation less the cost of its two cuts, which is the potential's less what the bare slabs gain in DFT. Band edges are those of the unstrained bulk crystals in HSE06, plus any spin–orbit shift from r²SCAN in VASP, lined up by the atoms' potentials in each slab's middle, and followed to the interface along any field there.", "check_against_measurements": {"summary": "The valence offsets were compared with published measurements on 103 pairs, whatever face was measured, and the conduction offsets on 40, many of them derived from measured gaps. They were 0.91 and 0.93 eV off (root mean square). Half of the valence offsets were within 0.38 eV, but 19 missed by over 1 eV, and the worst by 3.9 eV. Sorted afterwards, those with a face that is said to be made neutral by a partly filled plane, or with a warning of a field, did no better than predicting no change, and those with a gap of over 6 eV were about 1.2 eV off. The work and the dipole are unchecked. About a fifth of the library was added after this comparison: most of its magnets, ordered alloys and semimetals, every crystal of over 24 atoms, and those with Pr, Nd or a noble gas.", "properties": {"valence offset": {"bar": "missed, with a mean error in a change of 0.92 eV, against a bar of 0.35 and 1.76 for predicting no change", "least_change_taken_as_resolved": "0.95 eV"}, "conduction offset": {"bar": "missed, with a mean error in a change of 0.70 eV, against a bar of 0.35 and 1.42 for predicting no change", "least_change_taken_as_resolved": "0.95 eV"}}}, "known_limit": "Our DFT code often warns that a k-mesh, which is shifted off Γ, lacks the crystal's symmetry. For 107 bulk crystals with that warning, the HSE06 gaps were within 0.1 eV of VASP's. Its effect on the slabs is untested.", "warnings": ["Nothing tests how far the two crystals would react in time, or whether this interface could be grown. Other faces, endings or oxygen contents can give very different values."], "caution": "Some of these results are doubtful; see the notes after them.", "substrate": {"formula": "Sb2AsS2", "space_group": "C2/m", "lattice_lengths_A": [10.871, 3.943, 12.561], "face": "(20-1)", "cells_in_the_ending": 1, "outer_planes_before_relaxing": "Sb₂AsS, S at 0.5 Å, SbAsS₂ at 2.6 Å, Sb at 2.9 Å", "on_the_relaxed_bare_face": "each element's outermost atom lies at a depth of 0.0 Å for Sb, 0.2 Å for As and 0.2 Å for S", "hse06_gap_eV": 0.61, "r2scan_rvv10_gap_without_spin_orbit_coupling_eV": 0.35, "spin_orbit_coupling_included": true, "bare_ionisation_energy_eV": 4.53, "bare_electron_affinity_eV": 3.92}, "film": {"formula": "VFeSb", "space_group": "F-43m", "lattice_lengths_A": [5.738, 5.738, 5.738], "face": "(110)", "cells_in_the_ending": 1, "outer_planes_before_relaxing": "VFeSb, VFeSb at 2.0 Å", "on_the_relaxed_bare_face": "each element's outermost atom lies at a depth of 0.0 Å for Sb, 0.4 Å for Fe and 0.5 Å for V", "note": "The lattice lengths are the unstrained crystal's, and the bare levels the strained film's.", "hse06_gap_eV": 1.44, "r2scan_rvv10_gap_without_spin_orbit_coupling_eV": 0.6, "spin_orbit_coupling_included": true, "bare_ionisation_energy_eV": 4.97, "bare_electron_affinity_eV": 3.52}, "fit": "4 cells of VFeSb(110) on 2 of Sb₂AsS₂(20-1), with [1-10] along [010], in 90.2 Å² and 232 atoms; the film is strained by −0.4% and −2.8% in the plane and +2.3% along its normal", "values": {"valence_offset_eV": -0.47, "conduction_offset_eV": 0.37, "work_of_separation_J_per_m2": 1.33, "shortest_distance_across_A": 2.17, "interface_dipole_eV": -0.03, "alignment": "straddling (type I), with the lower conduction edge in Sb₂AsS₂ and the higher valence edge in Sb₂AsS₂"}, "standard_errors": {}, "definitions": {"valence_offset_eV": "The film's valence edge less the substrate's.", "conduction_offset_eV": "The film's conduction edge less the substrate's.", "work_of_separation_J_per_m2": "The energy to part the interface into two relaxed slabs, with the film still strained.", "shortest_distance_across_A": "The shortest distance between an atom of the substrate and one of the film.", "interface_dipole_eV": "How far joining raises the film's levels against the substrate's, from where a common vacuum level puts them."}, "search": ["the learned potential PET-MAD, with D3's dispersion, relaxed 32 placings, and has a work of separation of 1.48 J/m² for this one", "Sb₂AsS₂ ends, before relaxing and in one cell of its face, in Sb₂AsS, S at 0.5 Å, SbAsS₂ at 2.6 Å, Sb at 2.9 Å", "VFeSb ends, before relaxing and in one cell of its face, in VFeSb, VFeSb at 2.0 Å"], "other_endings": [], "bonding": "shortest distance across 2.17 Å (Fe–S, the film's atom first); contacts within 1.17 times their covalent radii and 0.7 Å of both atoms' shortest: Fe–S 2.2 per nm² at 2.17 Å, V–S 2.2 per nm² at 2.31 Å, Fe–Sb 2.2 per nm² at 2.48 Å, Sb–As 2.2 per nm² at 2.66 Å, V–As 2.2 per nm² at 2.69 Å, V–Sb 4.4 per nm² at 2.98–3.06 Å", "structure": {"cell_A": [[3.943, 0.0, 0.0], [0.0, 22.874, 0.0], [0.0, 0.0, 64.0]], "symbols": "Sb S As Sb S S Sb As S Sb Sb S As Sb S S Sb As S Sb Sb S As Sb S S Sb As S Sb Sb S As Sb S S Sb As S Sb Sb S As Sb S S Sb As S Sb Sb S As Sb S S Sb As S Sb Sb S As Sb S S Sb As S Sb Sb S As Sb S S Sb As S Sb Sb S As Sb S S Sb As S Sb Sb S As Sb S S Sb As S Sb V Fe Sb V Fe Sb V Fe Sb V Fe Sb V Fe Sb V Fe Sb V Fe Sb V Fe Sb V Fe Sb V Fe Sb V Fe Sb V Fe Sb V Fe Sb V Fe Sb V Fe Sb V Fe Sb V Fe Sb V Fe Sb V Fe Sb V Fe Sb V Fe Sb V Fe Sb V Fe Sb V Fe Sb V Fe Sb V Fe Sb V Fe Sb V Fe Sb V Fe Sb V Fe Sb V Fe Sb V Fe Sb V Fe Sb V Fe Sb V Fe Sb V Fe Sb V Fe Sb V Fe Sb V Fe Sb V Fe Sb V Fe Sb V Fe Sb V Fe Sb V Fe Sb", "substrate_atoms": 100, "positions_from_the_learned_potential_A": [[1.97, 3.24, 7.76], [0.0, 0.34, 7.94], [3.94, 5.05, 7.96], [0.0, 9.79, 7.95], [1.97, 7.94, 8.2], [1.97, 2.51, 10.11], [3.94, 0.66, 10.35], [3.94, 5.41, 10.35], [0.0, 10.1, 10.38], [1.97, 7.23, 10.58], [0.0, 3.34, 13.13], [1.97, 0.44, 13.37], [1.97, 5.16, 13.38], [1.97, 9.87, 13.39], [3.94, 8.03, 13.65], [3.94, 2.62, 15.53], [1.97, 0.78, 15.79], [1.97, 5.49, 15.8], [1.97, 10.21, 15.81], [3.94, 7.31, 16.05], [1.97, 3.45, 18.57], [0.0, 0.55, 18.81], [3.94, 5.27, 18.82], [3.94, 9.98, 18.82], [1.97, 8.14, 19.08], [1.97, 2.74, 20.97], [3.94, 0.89, 21.23], [3.94, 5.6, 21.23], [3.94, 10.32, 21.24], [1.97, 7.43, 21.48], [0.0, 3.56, 24.0], [1.97, 0.66, 24.24], [1.97, 5.38, 24.25], [1.97, 10.1, 24.26], [3.94, 8.25, 24.52], [3.94, 2.85, 26.4], [1.97, 1.0, 26.66], [1.97, 5.72, 26.67], [1.97, 10.43, 26.68], [3.94, 7.54, 26.92], [1.93, 4.35, 29.12], [0.13, 1.15, 30.24], [3.9, 5.94, 29.81], [3.78, 10.31, 29.61], [1.82, 8.68, 29.78], [2.2, 2.35, 33.24], [3.83, 0.56, 32.52], [0.97, 5.72, 33.23], [3.89, 10.27, 32.1], [2.95, 7.54, 33.07], [3.94, 14.67, 7.76], [1.97, 11.78, 7.94], [1.97, 16.48, 7.96], [1.97, 21.23, 7.95], [0.0, 19.38, 8.2], [0.0, 13.94, 10.11], [1.97, 12.09, 10.35], [1.97, 16.85, 10.35], [1.98, 21.53, 10.38], [3.94, 18.67, 10.58], [1.97, 14.77, 13.13], [0.0, 11.88, 13.37], [3.94, 16.59, 13.38], [3.94, 21.31, 13.39], [1.97, 19.46, 13.65], [1.97, 14.06, 15.53], [3.94, 12.22, 15.79], [3.94, 16.93, 15.8], [3.94, 21.65, 15.81], [1.97, 18.75, 16.05], [0.0, 14.88, 18.57], [1.97, 11.99, 18.81], [1.97, 16.71, 18.82], [1.97, 21.42, 18.82], [3.94, 19.57, 19.08], [3.94, 14.17, 20.97], [1.97, 12.33, 21.23], [1.97, 17.04, 21.23], [1.97, 21.76, 21.24], [3.94, 18.86, 21.48], [1.97, 15.0, 24.0], [0.0, 12.1, 24.24], [3.94, 16.82, 24.25], [3.94, 21.53, 24.26], [1.97, 19.69, 24.52], [1.97, 14.29, 26.4], [3.94, 12.44, 26.66], [3.94, 17.15, 26.67], [3.94, 21.87, 26.68], [1.97, 18.98, 26.92], [0.06, 15.79, 29.12], [1.85, 12.58, 30.24], [2.03, 17.38, 29.81], [2.15, 21.75, 29.61], [0.17, 20.13, 29.78], [3.73, 13.8, 33.24], [2.11, 11.99, 32.51], [1.01, 17.16, 33.22], [2.05, 21.71, 32.1], [2.98, 18.97, 33.07], [0.99, 18.62, 55.83], [2.96, 14.23, 55.82], [0.99, 15.8, 56.24], [2.96, 15.63, 54.08], [0.99, 17.06, 53.99], [2.96, 18.5, 53.86], [0.99, 18.5, 51.84], [2.96, 14.16, 51.82], [0.99, 15.65, 51.93], [2.96, 15.6, 49.81], [0.99, 16.98, 49.81], [2.96, 18.47, 49.81], [0.99, 18.46, 47.74], [2.96, 14.12, 47.74], [0.99, 15.61, 47.74], [2.96, 15.6, 45.66], [0.99, 16.98, 45.66], [2.96, 18.47, 45.66], [0.99, 18.46, 43.59], [2.96, 14.12, 43.59], [0.99, 15.61, 43.59], [2.96, 15.6, 41.51], [0.99, 16.98, 41.51], [2.96, 18.47, 41.51], [0.99, 18.47, 39.47], [2.96, 14.13, 39.43], [0.99, 15.61, 39.45], [2.95, 15.63, 37.41], [1.0, 17.01, 37.43], [2.97, 18.49, 37.42], [1.0, 18.6, 35.35], [2.89, 14.08, 35.24], [0.98, 15.64, 35.39], [0.99, 12.9, 55.83], [2.96, 8.51, 55.82], [0.99, 10.09, 56.24], [2.96, 9.91, 54.08], [0.99, 11.34, 53.99], [2.96, 12.78, 53.86], [0.99, 12.78, 51.84], [2.96, 8.44, 51.82], [0.99, 9.94, 51.93], [2.96, 9.88, 49.81], [0.99, 11.26, 49.81], [2.96, 12.75, 49.81], [0.99, 12.74, 47.74], [2.96, 8.4, 47.74], [0.99, 9.89, 47.74], [2.96, 9.88, 45.66], [0.99, 11.26, 45.66], [2.96, 12.75, 45.66], [0.99, 12.74, 43.59], [2.96, 8.4, 43.59], [0.99, 9.89, 43.59], [2.96, 9.88, 41.51], [0.99, 11.26, 41.51], [2.96, 12.75, 41.51], [1.01, 12.74, 39.4], [2.96, 8.41, 39.48], [0.99, 9.9, 39.43], [2.97, 9.93, 37.36], [1.04, 11.3, 37.41], [3.01, 12.78, 37.31], [1.12, 12.8, 35.05], [2.96, 8.44, 35.41], [1.0, 10.01, 35.26], [0.99, 7.18, 55.83], [2.96, 2.79, 55.82], [0.99, 4.37, 56.24], [2.96, 4.19, 54.08], [0.99, 5.62, 53.99], [2.96, 7.06, 53.86], [0.99, 7.06, 51.84], [2.96, 2.72, 51.82], [0.99, 4.22, 51.93], [2.96, 4.16, 49.81], [0.99, 5.54, 49.81], [2.96, 7.03, 49.81], [0.99, 7.02, 47.74], [2.96, 2.68, 47.74], [0.99, 4.17, 47.74], [2.96, 4.16, 45.66], [0.99, 5.54, 45.66], [2.96, 7.03, 45.66], [0.99, 7.02, 43.59], [2.96, 2.68, 43.59], [0.99, 4.17, 43.59], [2.96, 4.16, 41.51], [0.99, 5.54, 41.51], [2.96, 7.03, 41.51], [0.99, 7.04, 39.47], [2.96, 2.69, 39.43], [0.99, 4.17, 39.45], [2.97, 4.19, 37.41], [0.99, 5.57, 37.43], [2.96, 7.06, 37.42], [0.98, 7.16, 35.36], [3.04, 2.64, 35.25], [0.99, 4.21, 35.39], [0.99, 1.46, 55.83], [2.96, 19.95, 55.82], [0.99, 21.52, 56.24], [2.96, 21.35, 54.08], [0.99, 22.77, 53.99], [2.96, 1.34, 53.86], [0.99, 1.34, 51.84], [2.96, 19.88, 51.82], [0.99, 21.37, 51.93], [2.96, 21.31, 49.81], [0.99, 22.69, 49.81], [2.96, 1.31, 49.81], [0.99, 1.3, 47.74], [2.96, 19.84, 47.74], [0.99, 21.33, 47.74], [2.96, 21.31, 45.66], [0.99, 22.69, 45.66], [2.96, 1.31, 45.66], [0.99, 1.3, 43.59], [2.96, 19.84, 43.59], [0.99, 21.33, 43.59], [2.96, 21.31, 41.51], [0.99, 22.69, 41.51], [2.96, 1.31, 41.51], [0.97, 1.3, 39.41], [2.96, 19.85, 39.48], [0.98, 21.34, 39.43], [2.95, 21.36, 37.35], [0.94, 22.73, 37.4], [2.91, 1.34, 37.31], [0.86, 1.36, 35.05], [2.96, 19.87, 35.41], [0.97, 21.44, 35.26]], "relaxed_positions_A": [[1.97, 3.24, 7.76], [0.0, 0.34, 7.94], [3.94, 5.05, 7.96], [0.0, 9.79, 7.95], [1.97, 7.94, 8.2], [1.97, 2.51, 10.11], [3.94, 0.66, 10.35], [3.94, 5.41, 10.35], [0.0, 10.1, 10.38], [1.97, 7.23, 10.58], [0.0, 3.34, 13.13], [1.97, 0.44, 13.37], [1.97, 5.16, 13.38], [1.97, 9.87, 13.39], [3.94, 8.03, 13.65], [3.94, 2.62, 15.53], [1.97, 0.78, 15.79], [1.97, 5.49, 15.8], [1.97, 10.21, 15.81], [3.94, 7.31, 16.05], [1.97, 3.45, 18.57], [0.0, 0.55, 18.81], [3.94, 5.27, 18.82], [3.94, 9.98, 18.82], [1.97, 8.14, 19.08], [1.97, 2.74, 20.97], [3.94, 0.89, 21.23], [3.94, 5.6, 21.23], [3.94, 10.32, 21.24], [1.97, 7.43, 21.48], [0.0, 3.56, 24.0], [1.97, 0.66, 24.24], [1.97, 5.38, 24.25], [1.97, 10.1, 24.26], [3.94, 8.25, 24.52], [3.94, 2.85, 26.4], [1.97, 1.0, 26.66], [1.97, 5.72, 26.67], [1.97, 10.43, 26.68], [3.94, 7.54, 26.92], [1.98, 4.22, 29.09], [-0.07, 0.96, 30.22], [3.95, 5.75, 29.87], [3.92, 10.17, 29.54], [1.95, 8.52, 29.7], [2.24, 2.03, 33.58], [3.79, 0.25, 32.48], [0.88, 5.7, 33.25], [4.0, 10.01, 32.04], [2.85, 7.5, 33.22], [3.94, 14.67, 7.76], [1.97, 11.78, 7.94], [1.97, 16.48, 7.96], [1.97, 21.23, 7.95], [0.0, 19.38, 8.2], [0.0, 13.94, 10.11], [1.97, 12.09, 10.35], [1.97, 16.85, 10.35], [1.98, 21.53, 10.38], [3.94, 18.67, 10.58], [1.97, 14.77, 13.13], [0.0, 11.88, 13.37], [3.94, 16.59, 13.38], [3.94, 21.31, 13.39], [1.97, 19.46, 13.65], [1.97, 14.06, 15.53], [3.94, 12.22, 15.79], [3.94, 16.93, 15.8], [3.94, 21.65, 15.81], [1.97, 18.75, 16.05], [0.0, 14.88, 18.57], [1.97, 11.99, 18.81], [1.97, 16.71, 18.82], [1.97, 21.42, 18.82], [3.94, 19.57, 19.08], [3.94, 14.17, 20.97], [1.97, 12.33, 21.23], [1.97, 17.04, 21.23], [1.97, 21.76, 21.24], [3.94, 18.86, 21.48], [1.97, 15.0, 24.0], [0.0, 12.1, 24.24], [3.94, 16.82, 24.25], [3.94, 21.53, 24.26], [1.97, 19.69, 24.52], [1.97, 14.29, 26.4], [3.94, 12.44, 26.66], [3.94, 17.15, 26.67], [3.94, 21.87, 26.68], [1.97, 18.98, 26.92], [-0.01, 15.66, 29.09], [2.05, 12.39, 30.23], [1.97, 17.19, 29.87], [2.0, 21.6, 29.54], [0.02, 19.95, 29.7], [3.68, 13.47, 33.58], [2.13, 11.68, 32.49], [1.1, 17.14, 33.25], [1.91, 21.44, 32.04], [3.07, 18.93, 33.22], [0.99, 18.76, 55.97], [2.96, 14.38, 55.96], [0.99, 15.95, 56.38], [2.96, 15.78, 54.22], [0.99, 17.2, 54.13], [2.96, 18.65, 54.0], [0.99, 18.65, 51.98], [2.96, 14.31, 51.96], [0.99, 15.8, 52.07], [2.96, 15.74, 49.95], [0.99, 17.12, 49.95], [2.96, 18.62, 49.95], [0.99, 18.6, 47.88], [2.96, 14.27, 47.88], [0.99, 15.76, 47.88], [2.96, 15.74, 45.8], [0.99, 17.12, 45.8], [2.96, 18.62, 45.8], [0.99, 18.6, 43.73], [2.96, 14.27, 43.73], [0.99, 15.76, 43.73], [2.96, 15.74, 41.65], [0.99, 17.12, 41.65], [2.96, 18.62, 41.65], [1.01, 18.6, 39.6], [2.98, 14.27, 39.58], [1.01, 15.75, 39.59], [3.01, 15.73, 37.53], [1.02, 17.13, 37.51], [2.99, 18.59, 37.55], [1.04, 18.63, 35.49], [3.04, 14.21, 35.52], [1.09, 15.73, 35.51], [0.99, 13.05, 55.97], [2.96, 8.66, 55.96], [0.99, 10.23, 56.38], [2.96, 10.06, 54.22], [0.99, 11.49, 54.13], [2.96, 12.93, 54.0], [0.99, 12.93, 51.98], [2.96, 8.59, 51.96], [0.99, 10.08, 52.07], [2.96, 10.03, 49.95], [0.99, 11.41, 49.95], [2.96, 12.9, 49.95], [0.99, 12.89, 47.88], [2.96, 8.55, 47.88], [0.99, 10.04, 47.88], [2.96, 10.03, 45.8], [0.99, 11.41, 45.8], [2.96, 12.9, 45.8], [0.99, 12.89, 43.73], [2.96, 8.55, 43.73], [0.99, 10.04, 43.73], [2.96, 10.03, 41.65], [0.99, 11.41, 41.65], [2.96, 12.9, 41.65], [1.0, 12.88, 39.59], [2.95, 8.55, 39.59], [0.98, 10.04, 39.57], [2.95, 10.01, 37.47], [1.01, 11.39, 37.49], [2.99, 12.86, 37.55], [1.06, 12.92, 35.4], [2.91, 8.49, 35.5], [0.95, 10.06, 35.38], [0.99, 7.33, 55.97], [2.96, 2.94, 55.96], [0.99, 4.52, 56.38], [2.96, 4.34, 54.22], [0.99, 5.77, 54.13], [2.96, 7.21, 54.0], [0.99, 7.21, 51.98], [2.96, 2.87, 51.96], [0.99, 4.37, 52.07], [2.96, 4.31, 49.95], [0.99, 5.69, 49.95], [2.96, 7.18, 49.95], [0.99, 7.17, 47.88], [2.96, 2.83, 47.88], [0.99, 4.32, 47.88], [2.96, 4.31, 45.8], [0.99, 5.69, 45.8], [2.96, 7.18, 45.8], [0.99, 7.17, 43.73], [2.96, 2.83, 43.73], [0.99, 4.32, 43.73], [2.96, 4.31, 41.65], [0.99, 5.69, 41.65], [2.96, 7.18, 41.65], [0.98, 7.16, 39.6], [2.94, 2.83, 39.58], [0.97, 4.32, 39.59], [2.91, 4.29, 37.53], [0.96, 5.69, 37.51], [2.93, 7.16, 37.55], [0.94, 7.2, 35.48], [2.88, 2.77, 35.51], [0.89, 4.29, 35.51], [0.99, 1.61, 55.97], [2.96, 20.1, 55.96], [0.99, 21.67, 56.38], [2.96, 21.49, 54.22], [0.99, 22.92, 54.13], [2.96, 1.49, 54.0], [0.99, 1.49, 51.98], [2.96, 20.03, 51.96], [0.99, 21.52, 52.07], [2.96, 21.46, 49.95], [0.99, 22.84, 49.95], [2.96, 1.46, 49.95], [0.99, 1.45, 47.88], [2.96, 19.98, 47.88], [0.99, 21.48, 47.88], [2.96, 21.46, 45.8], [0.99, 22.84, 45.8], [2.96, 1.46, 45.8], [0.99, 1.45, 43.73], [2.96, 19.98, 43.73], [0.99, 21.48, 43.73], [2.96, 21.46, 41.65], [0.99, 22.84, 41.65], [2.96, 1.46, 41.65], [0.98, 1.44, 39.59], [2.97, 19.98, 39.59], [1.0, 21.47, 39.57], [2.98, 21.45, 37.47], [0.97, 22.83, 37.49], [2.93, 1.42, 37.55], [0.92, 1.48, 35.4], [3.01, 19.93, 35.5], [1.03, 21.5, 35.38]], "largest_force_eV_per_A": 0.046}, "notes_on_the_results": {"warnings": ["The slab of VFeSb carries a field, by which its levels are put 0.14 eV lower at the interface than in its middle. The values are less sure for that.", "Alone, the slab of VFeSb has states deep in its gap, as a face that isn't fully reconstructed does. Its bare levels, the dipole and the work may therefore be far from a real surface's, and so may the line-up where the crystals hardly bond.", "The joined cell has next to no gap in r²SCAN, so the offsets depend on how the states there are filled.", "The joined cell has rearranged, moving an atom of S in Sb₂AsS₂ by 2.0 Å, and another search could end elsewhere."]}, "run_times": ["structure search with the learned potential PET-MAD and D3 (232 atoms): 716 s on 16 vCPUs (AMD EPYC).", "r²SCAN+rVV10 potentials and edges of a bulk crystal in our DFT code, 2 runs (3 to 10 atoms): 7 s each on 16 vCPUs (AMD EPYC, Intel Xeon).", "HSE06 band edges of a bulk crystal in our DFT code, 2 runs (3 to 10 atoms): 13 s each on 16 vCPUs (AMD EPYC).", "r²SCAN+rVV10 relaxation of a slab in our DFT code, 4 runs (100 to 232 atoms): 131 to 3,751 s each on 16 vCPUs (AMD EPYC, Intel Xeon).", "r²SCAN+rVV10 single point of a slab in our DFT code (232 atoms): 475 s on 60 vCPUs (Intel Xeon).", "r²SCAN+rVV10 single point of a slab in our DFT code, 2 runs (100 to 132 atoms): 109 to 253 s each on 16 vCPUs (AMD EPYC, Intel Xeon)."]}